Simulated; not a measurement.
{"material": "Cmcm BaPdS₂(010) on Cm ScAl₃N₄(010) [wurtzite (11-20)]", "family": "junctions of semiconductors and insulators", "design": {"substrate": "ScAl3N4", "film": "BaPdS2", "fit": 1}, "method": "One abrupt interface between two stoichiometric slabs in vacuum, at 0 K, with the film strained to the substrate. Indices are on the axes of each space group's standard setting. Each crystal was relaxed beforehand in r²SCAN+rVV10 in VASP. The learned potential PET-MAD ranked its faces and endings, and with D3 chose the arrangement, and but for magnetic metals and some other magnets set the film's thinning and inner displacements and each slab's far face, which DFT holds as they are. r²SCAN+rVV10 in our DFT code (PAW, 480 eV, dipole correction) relaxed up to 6 Å on each side of the interface, and the same atoms of each slab alone, for up to three pairs of endings. The values are those of the pair with the highest work of separation less the cost of its two cuts, which is the potential's less what the bare slabs gain in DFT. Band edges are those of the unstrained bulk crystals in HSE06, plus any spin–orbit shift from r²SCAN in VASP, lined up by the atoms' potentials in each slab's middle, and followed to the interface along any field there.", "check_against_measurements": {"summary": "The valence offsets were compared with published measurements on 103 pairs, whatever face was measured, and the conduction offsets on 40, many of them derived from measured gaps. They were 0.91 and 0.93 eV off (root mean square). Half of the valence offsets were within 0.38 eV, but 19 missed by over 1 eV, and the worst by 3.9 eV. Sorted afterwards, those with a face that is said to be made neutral by a partly filled plane, or with a warning of a field, did no better than predicting no change, and those with a gap of over 6 eV were about 1.2 eV off. The work and the dipole are unchecked. About a fifth of the library was added after this comparison: most of its magnets, ordered alloys and semimetals, every crystal of over 24 atoms, and those with Pr, Nd or a noble gas.", "properties": {"valence offset": {"bar": "missed, with a mean error in a change of 0.92 eV, against a bar of 0.35 and 1.76 for predicting no change", "least_change_taken_as_resolved": "0.95 eV"}, "conduction offset": {"bar": "missed, with a mean error in a change of 0.70 eV, against a bar of 0.35 and 1.42 for predicting no change", "least_change_taken_as_resolved": "0.95 eV"}}}, "known_limit": "Our DFT code often warns that a k-mesh, which is shifted off Γ, lacks the crystal's symmetry. For 107 bulk crystals with that warning, the HSE06 gaps were within 0.1 eV of VASP's. Its effect on the slabs is untested.", "warnings": ["ScAl₃N₄ is a small ordered cell, which stands for a crystal whose mixed atoms are usually disordered. Its gap and band edges may differ from a random one's by a few tenths of an eV.", "Nothing tests how far the two crystals would react in time, or whether this interface could be grown. Other faces, endings or oxygen contents can give very different values."], "substrate": {"formula": "ScAl3N4", "space_group": "Cm", "lattice_lengths_A": [11.554, 3.202, 5.592], "face": "(010)", "cells_in_the_ending": 1, "outer_planes_before_relaxing": "ScAl₃N₄, ScAl₃N₄ at 1.6 Å", "on_the_relaxed_bare_face": "each element's outermost atom lies at a depth of 0.0 Å for Sc, 0.1 Å for N and 0.4 Å for Al", "hse06_gap_eV": 5.04, "r2scan_rvv10_gap_without_spin_orbit_coupling_eV": 4.23, "spin_orbit_coupling_included": false, "bare_ionisation_energy_eV": 6.02, "bare_electron_affinity_eV": 0.98}, "film": {"formula": "BaPdS2", "space_group": "Cmcm", "lattice_lengths_A": [6.777, 10.667, 5.605], "face": "(010)", "cells_in_the_ending": 1, "outer_planes_before_relaxing": "Ba, S₂ at 0.6 Å, Pd₂ at 1.6 Å, S₂ at 2.6 Å", "on_the_relaxed_bare_face": "each element's outermost atom lies at a depth of 0.0 Å for Ba, 0.4 Å for S and 1.4 Å for Pd", "note": "The lattice lengths are the unstrained crystal's, and the bare levels the strained film's.", "hse06_gap_eV": 1.2, "r2scan_rvv10_gap_without_spin_orbit_coupling_eV": 0.33, "spin_orbit_coupling_included": true, "bare_ionisation_energy_eV": 4.12, "bare_electron_affinity_eV": 2.92}, "fit": "3 cells of BaPdS₂(010) on 2 of ScAl₃N₄(010), with [001] along [001], in 113.1 Å² and 312 atoms; the film is strained by −0.2% and −0.5% in the plane and +0.3% along its normal", "values": {"valence_offset_eV": 0.91, "conduction_offset_eV": -2.93, "work_of_separation_J_per_m2": 0.78, "shortest_distance_across_A": 2.55, "interface_dipole_eV": -0.99, "alignment": "straddling (type I), with the lower conduction edge in BaPdS₂ and the higher valence edge in BaPdS₂"}, "standard_errors": {}, "definitions": {"valence_offset_eV": "The film's valence edge less the substrate's.", "conduction_offset_eV": "The film's conduction edge less the substrate's.", "work_of_separation_J_per_m2": "The energy to part the interface into two relaxed slabs, with the film still strained.", "shortest_distance_across_A": "The shortest distance between an atom of the substrate and one of the film.", "interface_dipole_eV": "How far joining raises the film's levels against the substrate's, from where a common vacuum level puts them."}, "search": ["the learned potential PET-MAD, with D3's dispersion, relaxed 32 placings, and has a work of separation of 0.83 J/m² for this one", "ScAl₃N₄ ends, before relaxing and in one cell of its face, in ScAl₃N₄, ScAl₃N₄ at 1.6 Å", "BaPdS₂ ends, before relaxing and in one cell of its face, in Ba, S₂ at 0.6 Å, Pd₂ at 1.6 Å, S₂ at 2.6 Å", "ScAl₃N₄'s indices are on its ordered cell's axes, and its (010) is the (11-20) face of its parent wurtzite"], "other_endings": [], "bonding": "shortest distance across 2.55 Å (S–Al, the film's atom first); contacts within 1.17 times their covalent radii and 0.7 Å of both atoms' shortest: S–Al 0.9 per nm² at 2.55 Å, Ba–N 2.7 per nm² at 2.66–2.85 Å, S–Sc 2.7 per nm² at 2.78–2.97 Å, Ba–Al 1.8 per nm² at 3.20–3.30 Å", "structure": {"cell_A": [[5.592, 0.0, 0.0], [0.001, 20.222, 0.0], [0.0, 0.0, 57.6]], "symbols": "Sc Al Al Al N N N N Sc Al Al Al N N N N Sc Al Al Al N N N N Sc Al Al Al N N N N Sc Al Al Al N N N N Sc Al Al Al N N N N Sc Al Al Al N N N N Sc Al Al Al N N N N Sc Al Al Al N N N N Sc Al Al Al N N N N Sc Al Al Al N N N N Sc Al Al Al N N N N Sc Al Al Al N N N N Sc Al Al Al N N N N Sc Al Al Al N N N N Sc Al Al Al N N N N Sc Al Al Al N N N N Sc Al Al Al N N N N Sc Al Al Al N N N N Sc Al Al Al N N N N Sc Al Al Al N N N N Sc Al Al Al N N N N Sc Al Al Al N N N N Sc Al Al Al N N N N Ba S S Pd Pd S S Ba Ba S S Pd Pd S S Ba Ba S S Pd Pd S S Ba Ba S S Pd Pd S S Ba Ba S S Pd Pd S S Ba Ba S S Pd Pd S S Ba Ba S S Pd Pd S S Ba Ba S S Pd Pd S S Ba Ba S S Pd Pd S S Ba Ba S S Pd Pd S S Ba Ba S S Pd Pd S S Ba Ba S S Pd Pd S S Ba Ba S S Pd Pd S S Ba Ba S S Pd Pd S S Ba Ba S S Pd Pd S S Ba", "substrate_atoms": 192, "positions_from_the_learned_potential_A": [[2.72, 4.99, 6.58], [4.48, 2.71, 7.16], [3.01, 0.13, 7.03], [4.41, 7.66, 7.07], [4.64, 4.47, 6.87], [2.86, 1.93, 6.95], [4.55, 9.41, 6.66], [2.78, 6.93, 6.94], [0.03, 10.06, 8.26], [1.87, 7.6, 8.4], [5.57, 5.1, 8.36], [1.83, 2.55, 8.4], [2.0, 9.51, 8.4], [0.0, 7.06, 8.41], [1.73, 4.41, 8.28], [0.01, 2.03, 8.46], [2.77, 5.04, 9.94], [4.69, 2.62, 10.05], [2.84, 0.04, 10.0], [4.64, 7.6, 10.03], [4.78, 4.52, 10.0], [2.82, 2.01, 10.01], [4.58, 9.48, 9.94], [2.78, 7.12, 10.02], [0.0, 10.11, 11.59], [1.91, 7.68, 11.59], [0.04, 5.11, 11.59], [1.86, 2.54, 11.59], [2.0, 9.58, 11.59], [0.04, 7.07, 11.59], [1.76, 4.41, 11.59], [0.0, 2.08, 11.59], [2.8, 5.05, 13.19], [4.7, 2.63, 13.19], [2.83, 0.05, 13.19], [4.66, 7.6, 13.19], [4.79, 4.53, 13.19], [2.84, 2.01, 13.19], [4.55, 9.47, 13.19], [2.8, 7.13, 13.19], [0.0, 10.11, 14.79], [1.91, 7.68, 14.79], [0.04, 5.11, 14.79], [1.86, 2.54, 14.79], [2.0, 9.58, 14.79], [0.04, 7.07, 14.79], [1.76, 4.41, 14.79], [0.0, 2.08, 14.79], [2.8, 5.05, 16.39], [4.7, 2.63, 16.39], [2.83, 0.05, 16.39], [4.66, 7.6, 16.39], [4.79, 4.53, 16.39], [2.84, 2.01, 16.39], [4.55, 9.47, 16.39], [2.8, 7.13, 16.39], [0.0, 10.11, 17.99], [1.91, 7.68, 17.99], [0.04, 5.11, 17.99], [1.86, 2.54, 17.99], [2.0, 9.58, 17.99], [0.04, 7.07, 17.99], [1.76, 4.41, 17.99], [0.0, 2.08, 17.99], [2.79, 5.05, 19.63], [4.68, 2.62, 19.56], [2.84, 0.04, 19.6], [4.66, 7.61, 19.58], [4.78, 4.53, 19.6], [2.82, 2.0, 19.56], [4.58, 9.48, 19.63], [2.81, 7.12, 19.56], [5.58, 10.09, 21.29], [1.9, 7.66, 21.11], [0.02, 5.1, 21.23], [1.8, 2.53, 21.08], [2.0, 9.57, 21.19], [0.04, 7.07, 21.14], [1.76, 4.4, 21.28], [5.54, 2.05, 21.14], [2.78, 5.03, 22.95], [4.55, 2.56, 22.72], [2.78, 20.22, 22.82], [4.67, 7.59, 22.78], [4.75, 4.45, 22.85], [2.74, 1.94, 22.66], [4.55, 9.46, 22.97], [2.84, 7.1, 22.7], [5.53, 10.17, 24.65], [1.69, 7.76, 23.96], [0.14, 5.1, 24.4], [1.44, 2.55, 23.82], [1.88, 9.52, 24.34], [0.16, 6.89, 24.11], [1.76, 4.19, 24.52], [5.43, 1.86, 24.17], [2.72, 15.1, 6.58], [4.48, 12.82, 7.16], [3.01, 10.24, 7.03], [4.41, 17.77, 7.07], [4.64, 14.58, 6.87], [2.86, 12.04, 6.95], [4.55, 19.52, 6.66], [2.78, 17.04, 6.94], [0.03, 20.17, 8.26], [1.87, 17.71, 8.4], [5.57, 15.21, 8.36], [1.83, 12.66, 8.4], [2.01, 19.63, 8.4], [0.0, 17.17, 8.41], [1.73, 14.52, 8.28], [0.01, 12.14, 8.46], [2.77, 15.15, 9.94], [4.69, 12.73, 10.05], [2.84, 10.15, 10.0], [4.64, 17.71, 10.03], [4.78, 14.63, 10.0], [2.82, 12.12, 10.01], [4.58, 19.59, 9.94], [2.78, 17.23, 10.02], [0.0, 20.22, 11.59], [1.91, 17.79, 11.59], [0.04, 15.22, 11.59], [1.86, 12.66, 11.59], [2.0, 19.69, 11.59], [0.04, 17.18, 11.59], [1.76, 14.53, 11.59], [0.0, 12.19, 11.59], [2.8, 15.17, 13.19], [4.7, 12.74, 13.19], [2.83, 10.16, 13.19], [4.66, 17.71, 13.19], [4.79, 14.64, 13.19], [2.84, 12.12, 13.19], [4.55, 19.58, 13.19], [2.8, 17.25, 13.19], [0.0, 20.22, 14.79], [1.91, 17.79, 14.79], [0.04, 15.22, 14.79], [1.86, 12.66, 14.79], [2.0, 19.69, 14.79], [0.04, 17.18, 14.79], [1.76, 14.53, 14.79], [0.0, 12.19, 14.79], [2.8, 15.17, 16.39], [4.7, 12.74, 16.39], [2.83, 10.16, 16.39], [4.66, 17.71, 16.39], [4.79, 14.64, 16.39], [2.84, 12.12, 16.39], [4.55, 19.58, 16.39], [2.8, 17.25, 16.39], [0.0, 20.22, 17.99], [1.91, 17.79, 17.99], [0.04, 15.22, 17.99], [1.86, 12.66, 17.99], [2.0, 19.69, 17.99], [0.04, 17.18, 17.99], [1.76, 14.53, 17.99], [0.0, 12.19, 17.99], [2.8, 15.15, 19.61], [4.7, 12.73, 19.56], [2.84, 10.15, 19.59], [4.66, 17.73, 19.58], [4.79, 14.64, 19.6], [2.84, 12.12, 19.57], [4.58, 19.6, 19.65], [2.81, 17.22, 19.55], [5.56, 20.19, 21.35], [1.88, 17.77, 21.08], [0.04, 15.2, 21.2], [1.85, 12.63, 21.13], [1.97, 19.66, 21.17], [0.02, 17.17, 21.17], [1.77, 14.51, 21.24], [0.0, 12.16, 21.1], [2.83, 15.13, 22.87], [4.7, 12.68, 22.7], [2.81, 10.14, 22.82], [4.59, 17.68, 22.81], [4.8, 14.57, 22.8], [2.86, 12.1, 22.73], [4.51, 19.52, 23.0], [2.77, 17.19, 22.69], [5.47, 20.17, 24.8], [1.53, 17.93, 23.83], [0.14, 15.13, 24.35], [1.72, 12.76, 24.06], [1.77, 19.65, 24.28], [0.05, 16.97, 24.22], [1.87, 14.5, 24.55], [0.11, 12.03, 24.08], [5.31, 9.73, 51.02], [2.52, 11.5, 50.67], [2.52, 7.97, 50.68], [1.12, 13.1, 49.62], [3.91, 13.11, 49.62], [5.32, 7.98, 48.55], [5.31, 11.49, 48.55], [2.52, 9.73, 47.96], [5.32, 13.1, 45.86], [2.52, 8.1, 45.26], [2.52, 11.35, 45.25], [1.12, 9.73, 44.23], [3.92, 9.73, 44.23], [5.32, 11.35, 43.22], [5.31, 8.1, 43.21], [2.52, 13.1, 42.61], [5.32, 9.73, 40.51], [2.52, 11.47, 39.91], [2.52, 7.98, 39.9], [1.12, 13.1, 38.88], [3.92, 13.1, 38.88], [5.32, 7.98, 37.87], [5.31, 11.47, 37.86], [2.52, 9.73, 37.26], [5.32, 13.1, 35.16], [2.52, 8.1, 34.56], [2.52, 11.35, 34.55], [1.12, 9.73, 33.53], [3.92, 9.73, 33.53], [5.32, 11.35, 32.52], [5.31, 8.1, 32.51], [2.52, 13.1, 31.91], [5.31, 9.73, 29.88], [2.43, 11.6, 29.23], [2.46, 7.92, 29.28], [1.04, 13.11, 28.01], [3.83, 13.1, 28.01], [5.28, 8.12, 27.16], [5.25, 11.37, 27.19], [2.59, 9.7, 26.9], [5.31, 2.99, 51.02], [2.52, 4.76, 50.67], [2.52, 1.23, 50.68], [1.12, 6.36, 49.62], [3.91, 6.36, 49.62], [5.32, 1.24, 48.55], [5.31, 4.75, 48.55], [2.52, 2.99, 47.96], [5.32, 6.36, 45.86], [2.52, 1.36, 45.26], [2.52, 4.61, 45.25], [1.12, 2.99, 44.23], [3.92, 2.99, 44.23], [5.32, 4.61, 43.22], [5.31, 1.36, 43.21], [2.52, 6.36, 42.61], [5.32, 2.99, 40.51], [2.52, 4.73, 39.91], [2.52, 1.24, 39.9], [1.12, 6.36, 38.88], [3.92, 6.36, 38.88], [5.32, 1.24, 37.87], [5.31, 4.73, 37.86], [2.52, 2.99, 37.26], [5.32, 6.36, 35.16], [2.52, 1.36, 34.56], [2.52, 4.61, 34.55], [1.12, 2.99, 33.53], [3.92, 2.99, 33.53], [5.32, 4.61, 32.52], [5.31, 1.36, 32.51], [2.52, 6.36, 31.91], [5.37, 3.03, 29.82], [2.48, 4.77, 29.09], [2.56, 1.28, 29.35], [1.07, 6.41, 28.05], [3.86, 6.43, 28.02], [5.39, 1.21, 27.26], [5.24, 4.91, 26.83], [2.79, 2.95, 26.67], [5.31, 16.48, 51.02], [2.52, 18.24, 50.67], [2.52, 14.71, 50.68], [1.12, 19.84, 49.62], [3.91, 19.85, 49.62], [5.32, 14.72, 48.55], [5.31, 18.23, 48.55], [2.52, 16.47, 47.96], [5.32, 19.84, 45.86], [2.52, 14.84, 45.26], [2.52, 18.1, 45.25], [1.12, 16.47, 44.23], [3.92, 16.47, 44.23], [5.32, 18.09, 43.22], [5.31, 14.84, 43.21], [2.52, 19.84, 42.61], [5.32, 16.47, 40.51], [2.52, 18.21, 39.91], [2.52, 14.72, 39.9], [1.12, 19.84, 38.88], [3.92, 19.84, 38.88], [5.32, 14.72, 37.87], [5.32, 18.21, 37.86], [2.52, 16.47, 37.26], [5.32, 19.84, 35.16], [2.52, 14.84, 34.56], [2.52, 18.1, 34.55], [1.12, 16.47, 33.53], [3.92, 16.47, 33.53], [5.32, 18.09, 32.52], [5.31, 14.84, 32.51], [2.52, 19.84, 31.91], [5.32, 16.49, 29.75], [2.56, 18.17, 29.26], [2.44, 14.73, 29.07], [1.16, 19.85, 28.3], [3.96, 19.86, 28.3], [5.2, 14.67, 26.83], [5.34, 18.37, 27.12], [2.59, 16.4, 26.54]], "relaxed_positions_A": [[2.72, 4.99, 6.58], [4.48, 2.71, 7.16], [3.01, 0.13, 7.03], [4.41, 7.66, 7.07], [4.64, 4.47, 6.87], [2.86, 1.93, 6.95], [4.55, 9.41, 6.66], [2.78, 6.93, 6.94], [0.03, 10.06, 8.26], [1.87, 7.6, 8.4], [5.57, 5.1, 8.36], [1.83, 2.55, 8.4], [2.0, 9.51, 8.4], [0.0, 7.06, 8.41], [1.73, 4.41, 8.28], [0.01, 2.03, 8.46], [2.77, 5.04, 9.94], [4.69, 2.62, 10.05], [2.84, 0.04, 10.0], [4.64, 7.6, 10.03], [4.78, 4.52, 10.0], [2.82, 2.01, 10.01], [4.58, 9.48, 9.94], [2.78, 7.12, 10.02], [0.0, 10.11, 11.59], [1.91, 7.68, 11.59], [0.04, 5.11, 11.59], [1.86, 2.54, 11.59], [2.0, 9.58, 11.59], [0.04, 7.07, 11.59], [1.76, 4.41, 11.59], [0.0, 2.08, 11.59], [2.8, 5.05, 13.19], [4.7, 2.63, 13.19], [2.83, 0.05, 13.19], [4.66, 7.6, 13.19], [4.79, 4.53, 13.19], [2.84, 2.01, 13.19], [4.55, 9.47, 13.19], [2.8, 7.13, 13.19], [0.0, 10.11, 14.79], [1.91, 7.68, 14.79], [0.04, 5.11, 14.79], [1.86, 2.54, 14.79], [2.0, 9.58, 14.79], [0.04, 7.07, 14.79], [1.76, 4.41, 14.79], [0.0, 2.08, 14.79], [2.8, 5.05, 16.39], [4.7, 2.63, 16.39], [2.83, 0.05, 16.39], [4.66, 7.6, 16.39], [4.79, 4.53, 16.39], [2.84, 2.01, 16.39], [4.55, 9.47, 16.39], [2.8, 7.13, 16.39], [0.0, 10.11, 17.99], [1.91, 7.68, 17.99], [0.04, 5.11, 17.99], [1.86, 2.54, 17.99], [2.0, 9.58, 17.99], [0.04, 7.07, 17.99], [1.76, 4.41, 17.99], [0.0, 2.08, 17.99], [2.78, 5.04, 19.64], [4.69, 2.62, 19.57], [2.84, 0.05, 19.6], [4.66, 7.61, 19.58], [4.78, 4.53, 19.61], [2.82, 2.01, 19.56], [4.58, 9.49, 19.63], [2.81, 7.11, 19.56], [5.59, 10.08, 21.3], [1.91, 7.66, 21.11], [0.01, 5.1, 21.24], [1.8, 2.53, 21.09], [2.0, 9.57, 21.19], [0.04, 7.08, 21.15], [1.76, 4.41, 21.29], [5.54, 2.05, 21.15], [2.77, 5.03, 22.97], [4.55, 2.55, 22.73], [2.78, 20.22, 22.82], [4.67, 7.58, 22.78], [4.75, 4.45, 22.86], [2.73, 1.94, 22.67], [4.55, 9.46, 22.97], [2.84, 7.1, 22.7], [5.53, 10.17, 24.64], [1.69, 7.77, 23.96], [0.14, 5.11, 24.41], [1.44, 2.56, 23.84], [1.88, 9.52, 24.36], [0.15, 6.89, 24.11], [1.75, 4.19, 24.55], [5.43, 1.87, 24.18], [2.72, 15.1, 6.58], [4.48, 12.82, 7.16], [3.01, 10.24, 7.03], [4.41, 17.77, 7.07], [4.64, 14.58, 6.87], [2.86, 12.04, 6.95], [4.55, 19.52, 6.66], [2.78, 17.04, 6.94], [0.03, 20.17, 8.26], [1.87, 17.71, 8.4], [5.57, 15.21, 8.36], [1.83, 12.66, 8.4], [2.01, 19.63, 8.4], [0.0, 17.17, 8.41], [1.73, 14.52, 8.28], [0.01, 12.14, 8.46], [2.77, 15.15, 9.94], [4.69, 12.73, 10.05], [2.84, 10.15, 10.0], [4.64, 17.71, 10.03], [4.78, 14.63, 10.0], [2.82, 12.12, 10.01], [4.58, 19.59, 9.94], [2.78, 17.23, 10.02], [0.0, 20.22, 11.59], [1.91, 17.79, 11.59], [0.04, 15.22, 11.59], [1.86, 12.66, 11.59], [2.0, 19.69, 11.59], [0.04, 17.18, 11.59], [1.76, 14.53, 11.59], [0.0, 12.19, 11.59], [2.8, 15.17, 13.19], [4.7, 12.74, 13.19], [2.83, 10.16, 13.19], [4.66, 17.71, 13.19], [4.79, 14.64, 13.19], [2.84, 12.12, 13.19], [4.55, 19.58, 13.19], [2.8, 17.25, 13.19], [0.0, 20.22, 14.79], [1.91, 17.79, 14.79], [0.04, 15.22, 14.79], [1.86, 12.66, 14.79], [2.0, 19.69, 14.79], [0.04, 17.18, 14.79], [1.76, 14.53, 14.79], [0.0, 12.19, 14.79], [2.8, 15.17, 16.39], [4.7, 12.74, 16.39], [2.83, 10.16, 16.39], [4.66, 17.71, 16.39], [4.79, 14.64, 16.39], [2.84, 12.12, 16.39], [4.55, 19.58, 16.39], [2.8, 17.25, 16.39], [0.0, 20.22, 17.99], [1.91, 17.79, 17.99], [0.04, 15.22, 17.99], [1.86, 12.66, 17.99], [2.0, 19.69, 17.99], [0.04, 17.18, 17.99], [1.76, 14.53, 17.99], [0.0, 12.19, 17.99], [2.8, 15.14, 19.62], [4.7, 12.73, 19.56], [2.84, 10.16, 19.6], [4.66, 17.73, 19.59], [4.8, 14.64, 19.6], [2.84, 12.13, 19.57], [4.58, 19.6, 19.65], [2.81, 17.21, 19.55], [5.56, 20.18, 21.36], [1.89, 17.77, 21.08], [0.04, 15.21, 21.21], [1.85, 12.64, 21.14], [1.98, 19.66, 21.16], [0.02, 17.18, 21.18], [1.78, 14.51, 21.26], [0.01, 12.15, 21.1], [2.83, 15.13, 22.89], [4.71, 12.67, 22.7], [2.82, 10.15, 22.83], [4.59, 17.68, 22.82], [4.81, 14.56, 22.8], [2.86, 12.1, 22.74], [4.49, 19.53, 23.0], [2.77, 17.18, 22.7], [5.45, 20.17, 24.8], [1.54, 17.92, 23.85], [0.15, 15.14, 24.33], [1.73, 12.75, 24.08], [1.75, 19.64, 24.26], [0.05, 16.97, 24.23], [1.86, 14.49, 24.57], [0.12, 12.02, 24.07], [5.29, 9.72, 51.05], [2.5, 11.49, 50.7], [2.5, 7.96, 50.71], [1.1, 13.09, 49.65], [3.89, 13.09, 49.65], [5.3, 7.97, 48.58], [5.29, 11.48, 48.58], [2.5, 9.72, 47.99], [5.3, 13.09, 45.89], [2.5, 8.09, 45.29], [2.5, 11.34, 45.28], [1.1, 9.72, 44.26], [3.9, 9.72, 44.26], [5.3, 11.34, 43.25], [5.29, 8.09, 43.24], [2.5, 13.09, 42.64], [5.3, 9.72, 40.54], [2.5, 11.46, 39.94], [2.5, 7.97, 39.93], [1.1, 13.09, 38.91], [3.9, 13.09, 38.91], [5.3, 7.97, 37.9], [5.29, 11.46, 37.89], [2.5, 9.72, 37.29], [5.3, 13.09, 35.19], [2.5, 8.09, 34.59], [2.5, 11.34, 34.58], [1.1, 9.72, 33.56], [3.9, 9.72, 33.56], [5.3, 11.34, 32.55], [5.29, 8.09, 32.54], [2.5, 13.09, 31.94], [5.31, 9.71, 29.89], [2.39, 11.59, 29.25], [2.46, 7.9, 29.33], [1.01, 13.09, 28.05], [3.8, 13.08, 28.07], [5.29, 8.08, 27.22], [5.21, 11.37, 27.21], [2.6, 9.68, 26.91], [5.29, 2.98, 51.05], [2.5, 4.75, 50.7], [2.5, 1.22, 50.71], [1.1, 6.35, 49.65], [3.89, 6.35, 49.65], [5.3, 1.23, 48.58], [5.29, 4.74, 48.58], [2.5, 2.98, 47.99], [5.3, 6.35, 45.89], [2.5, 1.35, 45.29], [2.5, 4.6, 45.28], [1.1, 2.97, 44.26], [3.9, 2.97, 44.26], [5.3, 4.6, 43.25], [5.29, 1.35, 43.24], [2.5, 6.35, 42.64], [5.3, 2.98, 40.54], [2.5, 4.72, 39.94], [2.5, 1.23, 39.93], [1.1, 6.34, 38.91], [3.9, 6.35, 38.91], [5.3, 1.23, 37.9], [5.29, 4.72, 37.89], [2.5, 2.98, 37.29], [5.3, 6.35, 35.19], [2.5, 1.35, 34.59], [2.5, 4.6, 34.58], [1.1, 2.97, 33.56], [3.9, 2.97, 33.56], [5.3, 4.6, 32.55], [5.29, 1.35, 32.54], [2.5, 6.35, 31.94], [5.37, 3.0, 29.84], [2.49, 4.77, 29.14], [2.53, 1.26, 29.36], [1.09, 6.4, 28.1], [3.87, 6.41, 28.11], [5.36, 1.18, 27.29], [5.25, 4.9, 26.9], [2.79, 2.97, 26.71], [5.29, 16.46, 51.05], [2.5, 18.23, 50.7], [2.5, 14.7, 50.71], [1.1, 19.83, 49.65], [3.89, 19.84, 49.65], [5.3, 14.71, 48.58], [5.29, 18.22, 48.58], [2.5, 16.46, 47.99], [5.3, 19.83, 45.89], [2.5, 14.83, 45.29], [2.5, 18.08, 45.28], [1.1, 16.46, 44.26], [3.9, 16.46, 44.26], [5.3, 18.08, 43.25], [5.29, 14.83, 43.24], [2.5, 19.83, 42.64], [5.3, 16.46, 40.54], [2.5, 18.2, 39.94], [2.5, 14.71, 39.93], [1.1, 19.83, 38.91], [3.9, 19.83, 38.91], [5.3, 14.71, 37.9], [5.29, 18.2, 37.89], [2.5, 16.46, 37.29], [5.3, 19.83, 35.19], [2.5, 14.83, 34.59], [2.5, 18.08, 34.58], [1.1, 16.46, 33.56], [3.9, 16.46, 33.56], [5.3, 18.08, 32.55], [5.29, 14.83, 32.54], [2.5, 19.83, 31.94], [5.3, 16.5, 29.76], [2.54, 18.16, 29.28], [2.41, 14.69, 29.1], [1.15, 19.83, 28.31], [3.93, 19.85, 28.34], [5.18, 14.65, 26.89], [5.3, 18.37, 27.15], [2.57, 16.38, 26.59]], "largest_force_eV_per_A": 0.027}, "run_times": ["structure search with the learned potential PET-MAD and D3 (312 atoms): 794 s on 16 vCPUs (AMD EPYC).", "r²SCAN+rVV10 potentials and edges of a bulk crystal in our DFT code, 2 runs (8 atoms): 4 to 9 s each on 16 vCPUs (AMD EPYC, Intel Xeon).", "HSE06 band edges of a bulk crystal in our DFT code, 2 runs (8 atoms): 8 to 12 s each on 16 vCPUs (AMD EPYC).", "r²SCAN+rVV10 relaxation of a slab in our DFT code (312 atoms): 1,196 s on 60 vCPUs (Intel Xeon).", "r²SCAN+rVV10 single point of a slab in our DFT code (312 atoms): 402 s on 60 vCPUs (Intel Xeon).", "r²SCAN+rVV10 relaxation of a slab in our DFT code, 2 runs (120 to 192 atoms): 149 to 374 s each on 16 vCPUs (AMD EPYC, Intel Xeon).", "r²SCAN+rVV10 single point of a slab in our DFT code, 2 runs (120 to 192 atoms): 58 to 170 s each on 16 vCPUs (AMD EPYC)."]}